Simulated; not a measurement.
{"material": "amorphous As₁₃Ge₁₀Se₅₃.₁Te₂₃.₉", "family": "chalcogenide glasses", "design": {"Ge": 10, "As": 13, "Sb": 0, "Si": 0, "Ga": 0, "chalcogens": {"Se": 69, "Te": 31}}, "nominal_atomic_percent": {"As": 13, "Ge": 10, "Se": 53.13, "Te": 23.87}, "method": "One small cell of this glass, which a learned potential quenched from the melt. r²SCAN-D3 in the DFT code relaxed the atoms without spin, in a cell whose volume the potential had set, and HSE06 was run on the result. A gap lies between a cell's highest filled and lowest empty levels at Γ. The gap without tail states leaves about four orbitals per hundred atoms out of each band. The formation energy is from the elements' crystals, with no correction. The quench is many orders of magnitude faster than any real melt's, and the glass has no hydrogen or pores, so a deposited film may be denser or lighter. This composition may crystallise or unmix when it is really melted. In tests r²SCAN-D3 lowered the potential's resting cells by 20 to 75 meV/atom, so the potential's structures are approximate.", "check_against_measurements": "None of these values has been checked against measurements.", "atoms_in_the_cell": {"As": 12, "Ge": 8, "Se": 43, "Te": 19}, "shows_crystalline_order": false, "formation_energy_ev_per_atom": -0.019, "r2scan_gap_ev": 0.903, "r2scan_gap_without_tail_states_ev": 1.327, "hse06_gap_ev": 1.274, "hse06_gap_without_tail_states_ev": 1.813, "relaxation": {"converged": true, "steps": 37, "energy_change_ev": -2.5, "largest_force_left_ev_per_angstrom": 0.038}, "structure_from_the_learned_potential": {"cubic_cell_side_angstrom": 13.871, "positions_angstrom": {"As": [[10.445, 12.022, 2.793], [1.802, 7.381, 8.076], [0.399, 0.922, 11.221], [8.66, 8.544, 11.366], [0.381, 11.64, 8.321], [4.66, 10.438, 1.13], [7.451, 8.685, 9.106], [7.661, 5.911, 3.489], [13.408, 9.356, 5.94], [9.456, 5.215, 0.374], [11.331, 1.839, 9.142], [4.688, 9.913, 6.055]], "Ge": [[2.691, 12.647, 12.997], [2.574, 5.244, 4.884], [8.088, 13.102, 0.448], [6.901, 7.731, 0.615], [9.665, 1.869, 0.753], [5.234, 0.308, 12.195], [0.564, 6.638, 2.963], [12.535, 7.895, 0.869]], "Se": [[0.013, 3.095, 12.247], [10.564, 6.428, 9.153], [6.872, 8.939, 5.581], [12.241, 10.262, 0.607], [2.357, 7.534, 4.246], [4.197, 0.073, 0.462], [5.278, 9.623, 9.614], [8.025, 11.273, 1.848], [8.23, 1.636, 7.331], [7.232, 5.671, 13.385], [2.889, 10.306, 13.349], [5.262, 11.289, 7.95], [8.586, 11.702, 5.639], [12.638, 1.627, 5.675], [0.11, 10.851, 2.144], [6.958, 9.403, 12.804], [8.513, 7.889, 2.375], [1.055, 6.645, 10.271], [4.854, 11.777, 4.513], [1.362, 10.502, 10.255], [3.185, 11.032, 3.001], [9.751, 3.314, 12.766], [3.577, 13.154, 10.842], [10.429, 13.579, 0.088], [4.751, 8.035, 1.545], [7.407, 1.347, 1.306], [11.979, 0.323, 10.892], [13.589, 7.113, 6.897], [7.096, 12.683, 12.181], [13.266, 3.269, 8.912], [11.906, 0.217, 7.398], [6.58, 6.44, 9.295], [9.281, 2.865, 4.358], [6.028, 6.765, 5.069], [1.567, 10.565, 6.507], [0.708, 4.381, 3.647], [9.38, 13.548, 4.363], [12.165, 7.369, 3.172], [12.706, 3.791, 6.674], [3.515, 3.325, 10.789], [0.457, 13.388, 13.218], [12.262, 10.398, 7.796], [0.922, 7.151, 0.681]], "Te": [[2.735, 4.992, 7.462], [13.067, 12.74, 3.574], [10.155, 10.73, 11.305], [2.225, 1.049, 5.973], [10.263, 10.053, 4.609], [9.555, 5.397, 5.294], [6.348, 0.324, 6.171], [9.22, 11.744, 8.922], [8.063, 0.347, 9.58], [9.962, 7.764, 7.015], [13.558, 8.67, 10.949], [11.131, 2.902, 2.631], [2.366, 3.493, 13.057], [11.176, 6.72, 12.852], [3.42, 1.582, 3.558], [8.581, 4.898, 9.609], [5.916, 2.666, 11.337], [4.333, 1.499, 7.657], [4.711, 3.98, 4.058]]}}, "structure_relaxed_by_dft": {"cubic_cell_side_angstrom": 13.871, "positions_angstrom": {"As": [[10.848, 11.855, 2.796], [1.929, 7.304, 7.373], [0.609, 1.058, 11.319], [8.711, 8.299, 11.527], [0.518, 11.884, 8.59], [4.504, 10.064, 1.039], [7.271, 8.56, 9.216], [6.88, 5.985, 3.653], [0.068, 9.908, 5.81], [9.386, 5.198, 0.631], [11.393, 2.271, 9.445], [4.979, 10.578, 5.9]], "Ge": [[2.755, 12.49, 12.943], [2.368, 4.769, 4.487], [8.36, 12.849, 0.531], [6.684, 7.462, 0.54], [9.675, 1.764, 0.949], [5.428, 0.007, 12.322], [0.418, 6.421, 2.761], [12.472, 8.077, 0.869]], "Se": [[0.369, 3.252, 12.377], [10.187, 6.823, 8.997], [6.971, 9.332, 5.145], [12.564, 10.41, 0.461], [2.379, 7.107, 3.877], [4.355, 13.507, 0.541], [5.222, 9.613, 8.899], [8.569, 10.995, 1.893], [8.614, 1.009, 7.362], [7.202, 5.342, 13.525], [2.761, 10.128, 13.256], [5.873, 11.905, 7.686], [9.052, 11.51, 5.741], [12.657, 2.685, 6.048], [0.601, 11.059, 1.815], [7.02, 9.251, 12.922], [8.156, 7.64, 2.417], [1.695, 7.067, 9.822], [4.906, 12.115, 4.033], [0.379, 10.744, 10.721], [3.263, 10.709, 3.072], [9.918, 3.313, 13.046], [3.746, 13.059, 10.851], [10.595, 13.597, 0.155], [4.417, 7.625, 1.13], [7.443, 1.016, 1.403], [12.112, 0.678, 11.099], [13.554, 7.601, 6.639], [7.342, 12.432, 12.244], [13.004, 4.082, 9.355], [12.149, 0.93, 7.574], [6.358, 6.387, 9.665], [8.588, 2.812, 4.331], [5.564, 7.373, 5.099], [1.984, 10.505, 7.278], [0.357, 4.127, 3.311], [9.999, 13.382, 4.512], [12.131, 7.428, 3.134], [11.843, 4.492, 7.322], [3.891, 3.277, 10.853], [0.638, 13.524, 13.272], [12.492, 11.105, 7.301], [0.633, 6.93, 0.443]], "Te": [[2.051, 4.628, 7.074], [13.639, 12.667, 3.661], [10.402, 10.337, 11.418], [2.422, 0.728, 6.489], [10.72, 9.835, 4.662], [8.622, 5.137, 5.425], [6.45, 0.337, 6.159], [9.594, 11.507, 9.077], [8.235, 0.052, 9.738], [8.877, 8.12, 7.071], [13.474, 8.359, 10.354], [10.828, 2.439, 3.182], [2.729, 3.516, 13.184], [10.791, 6.954, 13.004], [2.272, 1.17, 3.633], [8.529, 4.959, 9.457], [6.105, 2.454, 11.699], [4.533, 2.223, 7.136], [4.168, 3.193, 3.445]]}}, "run_times": ["a learned potential's quench at 0.5 K/ps in LAMMPS, 4 melts to a run, 4 runs (399 to 401 atoms): 5,979 to 6,722 s each on 4 vCPUs (AMD EPYC).", "a learned potential's quench of 6 small cells in LAMMPS (79 atoms): 229 s on 4 vCPUs (AMD EPYC).", "r²SCAN-D3 relaxation, 6 runs (79 to 82 atoms): 330 to 1,426 s each on 16 vCPUs (AMD EPYC, Intel Xeon).", "r²SCAN-D3 single point, 6 runs (79 to 82 atoms): 12 to 28 s each on 16 vCPUs (AMD EPYC, Intel Xeon).", "HSE06 single point, 6 runs (79 to 82 atoms): 35 to 111 s each on 16 vCPUs (AMD EPYC, Intel Xeon)."]}